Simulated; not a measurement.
{"property": "ideal shear strength", "host": "AlN", "host_structure": "zinc-blende", "load": "shear on (1 1 1) along [-1 -1 2]", "series": ["Ideal strengths of zinc-blende AlN", "The ideal strength of zinc-blende crystals in shear on (1 1 1) along [-1 -1 2]"], "definition": "The crystal's (1 1 1) planes, whose normal is z, are sheared evenly towards [-1 -1 2], which is x, with its atoms and the other five stresses relaxed. The ideal strength is the first peak of the true stress against the engineering strain, along a path that keeps the cell's periodicity and the symmetry that the load leaves. It is an upper bound for a crystal with no defects, and real ones usually fail far below it.", "method": "r²SCAN, PBEsol and RPBE each relaxed the crystal and followed its own path, in VASP 6.6.1 (a patched build), in a cell of 2 atoms with 13,824 k-points and Gaussian smearing of 0.1 eV. All values are from plane waves to 600 eV and the PAW datasets Al and N_GW_new. Stresses were corrected for the basis's Pulay stress. An optimiser of ours relaxed whatever the load's symmetry leaves free, until what was left should change the stress by about 1% or 0.02 GPa, though a point, even the peak, can be some 6% high where the crystal is about to give way. The highest point was then nudged, within that symmetry, and relaxed again more tightly. A fall of under 2% or 0.03 GPa isn't counted as a peak. The peak is the highest calculated point, so its strain can be off by half a step, and its stress can be about 2% low. HSE06 is a single point at r²SCAN's peak, on 343 k-points. Its stress is the slope of its energy along that path, with r²SCAN's change to the finer mesh added, so it only estimates its own peak. The runs had no spin. r²SCAN's path was tested near its highest stress, and further back if it was unstable there. The test took the phonons by finite displacements (Phonopy), at the 16 wavevectors of a supercell of 32 atoms with 108 k-points, and long waves in every direction from the elastic constants under that stress. It misses instabilities at other wavevectors, and any that has healed by that strain. Wavevectors are in the conventional cell's reciprocal vectors. Gaps are those on the k-mesh. There is no spin–orbit coupling, zero-point motion or temperature.", "known_errors": "On the cases calculated so far, the main method missed its check against published measurements, most of them taken from abstracts or at second hand: a crystal's lowest limit in shear differed from the stress at an indenter's first pop-in by 38% (1.9 GPa) at the median of 22 crystals, and was the higher in 12, and the order was right in 83% of the pairs whose measurements differ by over 30%. In a sample of cases, a finer k-mesh with less smearing moved most peaks by under 1%, but several metals' by up to 7%. Where a curve pauses, the mesh can also decide whether that pause counts as the first peak, and so change the value severalfold. Single points in a second code, our DFT code, on the same structures gave most peak stresses within 2%, and all over 1 GPa within 6%. Where PBEsol's peak was estimated in the same way as HSE06's, as a test, it missed that functional's own by 1% at the median, but by over 10% in a few cases.", "peak_stress_GPa": {"r2SCAN": 37.4, "PBEsol": 32.6, "RPBE": 32.7, "HSE06": 36.6}, "agreement": "The methods span 4.8 GPa, or 14% of their mean size.", "strain_at_the_peak_percent": {"r2SCAN": 35.0, "PBEsol": 35.0, "RPBE": 35.0}, "how_the_path_ends": {"r2SCAN, PBEsol and RPBE": "The stress passes through a smooth peak."}, "earlier_instability": "In r²SCAN the path becomes unstable at about 18.6% strain and 23.7 GPa, which is 63% of its highest stress, by a long elastic wave that runs along about (-0.5, 0, 0.9) in x, y and z and moves the atoms along (0, -1, 0). Beyond that the crystal would leave this path. It may fail there, or turn into a less symmetric form that carries more, which wasn't followed.", "peak_stress_over_modulus_under_this_load_r2SCAN": 0.401, "unstrained_crystal": {"space_group": "F-43m (216)", "conventional_cell_to_which_the_indices_refer": {"r2SCAN": {"a_ang": 4.367}, "PBEsol": {"a_ang": 4.379}, "RPBE": {"a_ang": 4.426}}, "modulus_under_this_load_from_the_elastic_constants_r2SCAN_GPa": 93, "the_same_from_a_parabola_through_the_path's_first_three_points_r2SCAN_GPa": 93, "structure_r2SCAN": {"cell_ang": [[0.891, -1.544, 2.521], [0.891, 1.544, 2.521], [-1.783, 0.0, 2.521]], "atoms_ang": ["Al 0.000 0.000 0.000", "N 0.000 0.000 1.891"]}}, "path_r2SCAN": {"columns": ["strain_percent", "stress_GPa", "energy_meV_per_atom", "volume_change_percent", "strain_along_z_percent", "the_Al–N_bond_that_stretches_most_ang", "gap_eV"], "rows": ["0.0 | 0.0 | 0.0 | 0.0 | 0.0 | 1.891 | 3.93", "1.4 | 1.35 | 0.6 | 0.0 | 0.0 | 1.891 | 3.88", "3.5 | 3.57 | 3.9 | 0.0 | 0.0 | 1.892 | 3.8", "7.0 | 7.69 | 16.5 | -0.1 | 0.1 | 1.894 | 3.64", "10.5 | 12.3 | 39.0 | -0.2 | 0.2 | 1.899 | 3.48", "14.0 | 17.2 | 72.2 | -0.4 | 0.5 | 1.906 | 3.3", "17.5 | 22.2 | 116.9 | -0.6 | 0.8 | 1.915 | 3.11", "21.0 | 27.0 | 173.3 | -0.8 | 1.3 | 1.928 | 2.89", "24.5 | 31.1 | 240.6 | -1.1 | 2.0 | 1.944 | 2.67", "28.0 | 34.4 | 317.3 | -1.4 | 2.6 | 1.964 | 2.41", "31.5 | 36.6 | 401.2 | -1.9 | 3.3 | 1.985 | 2.16", "35.0 | 37.4 | 489.4 | -2.5 | 3.9 | 2.008 | 1.88", "38.5 | 36.8 | 577.5 | -3.3 | 4.4 | 2.032 | 1.6", "42.0 | 34.7 | 662.3 | -4.4 | 4.7 | 2.052 | 1.31"]}, "tests_of_stability_r2SCAN": {"columns": ["strain_percent", "lowest_phonon", "stiffness_of_the_softest_long_wave_GPa"], "rows": ["14.0 | 6.04 THz at q = (0.5, 0.5, 0) | 16.3", "17.5 | 5.60 THz at q = (0.5, 0.5, 0) | 3.6", "21.0 | 5.11 THz at q = (0.5, 0.5, 0) | -8.3", "31.5 | 2.72 THz at q = (0.5, 0.5, 0) | -46.3"]}, "path_PBEsol_strain_percent_and_stress_GPa": "0.0 0.0; 1.4 1.2; 3.5 3.16; 7.0 6.84; 10.5 11.0; 14.0 15.4; 17.5 19.9; 21.0 24.1; 24.5 27.8; 28.0 30.5; 31.5 32.2; 35.0 32.6; 38.5 31.8", "path_RPBE_strain_percent_and_stress_GPa": "0.0 0.0; 1.4 1.21; 3.5 3.19; 7.0 6.88; 10.5 11.0; 14.0 15.4; 17.5 19.8; 21.0 23.9; 24.5 27.5; 28.0 30.3; 31.5 32.1; 35.0 32.7; 38.5 32.2; 42.0 30.5", "at_the_highest_stress_r2SCAN": {"space_group": "Cm (8)", "stresses_xx_yy_zz_yz_xz_xy_GPa_tension_positive": [0.03, 0.0, 0.05, 0.0, 37.4, 0.0], "bonds_in_the_cell_with_their_lengths_unstrained_and_here_ang": ["1 Al–N: 1.89 to 2.01", "2 Al–N: 1.89 to 1.93", "1 Al–N: 1.89 to 1.84"], "structure": {"cell_ang": [[1.748, -1.492, 2.62], [1.748, 1.492, 2.62], [-0.848, 0.0, 2.62]], "atoms_ang": ["Al -0.076 0.000 0.065", "N 0.738 0.000 1.900"]}}, "gaps_there_on_HSE06's_mesh_eV": {"HSE06": 2.95, "r2SCAN": 2.34}, "run_times": ["r²SCAN relaxation of the crystal, in VASP (2 atoms): 130 s on 16 vCPUs (AMD EPYC).", "r²SCAN relaxations along the path, in VASP, 2 runs (2 atoms): 1,244 to 1,267 s each on 16 vCPUs (AMD EPYC).", "HSE06 single point at the peak, in VASP (2 atoms): 164 s on 32 vCPUs (AMD EPYC).", "r²SCAN single point at the peak, in VASP (2 atoms): 12 s on 16 vCPUs (AMD EPYC).", "r²SCAN phonons and stiffness of the unstrained crystal, in VASP (32 atoms): 1,236 s on 32 vCPUs (AMD EPYC).", "r²SCAN phonons and stiffness of the strained crystal, in VASP, 4 runs (32 atoms): 1,802 to 2,821 s each on 32 vCPUs (AMD EPYC).", "PBEsol relaxation of the crystal, in VASP (2 atoms): 18 s on 16 vCPUs (AMD EPYC).", "PBEsol relaxations along the path, in VASP (2 atoms): 881 s on 16 vCPUs (AMD EPYC).", "RPBE relaxation of the crystal, in VASP (2 atoms): 22 s on 16 vCPUs (AMD EPYC).", "RPBE relaxations along the path, in VASP (2 atoms): 1,073 s on 16 vCPUs (Intel Xeon)."]}